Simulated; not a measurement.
{"formula": "LiCmW2O8", "space_group": "P-1", "property": "magnetic ground state among collinear orders", "method": {"name": "r²SCAN", "program": "dft", "known_error": "On compounds of Ce, Yb and the actinides in our tests, it told rightly whether a magnet has a net moment or is an antiferromagnet in 29 of 41, and gave moments to 30 of 43 that have no magnetic order."}, "notes": ["The moments are spins alone, and a site's is that within a sphere whose radius is about 0.4 of its atom's shortest bond.", "The values with spin–orbit coupling rest on a further run, with no atom moved and the spins started along c. All the others leave it out.", "Nearly all the compounds of Cm from which the hull is built are copies of like elements' compounds, so a missing competing phase is likelier than usual.", "In a wide-gap oxide of Ti, V, Nb, Ta, Mo or W, the gap in r²SCAN is typically 0 to 15% below the measured edge of absorption, by our tests.", "With spin–orbit coupling a gap in r²SCAN is usually too narrow, so it needn't be nearer the real one than the gap without."], "caution": "Some of these results are doubtful; see the notes after them.", "structure": {"cell": {"a": 7.064, "b": 7.337, "c": 7.453, "alpha": 114.5, "beta": 115.31, "gamma": 91.19}, "sites": [["Li", "2i", 0.2463, 0.3278, 0.499], ["Cm", "2i", 0.3192, 0.7127, 0.0409], ["W", "2i", 0.1448, 0.1013, 0.789], ["W", "2i", 0.2426, 0.7051, 0.4727], ["O", "2i", 0.0151, 0.1725, 0.4877], ["O", "2i", 0.052, 0.4641, 0.2507], ["O", "2i", 0.1145, 0.8285, 0.2388], ["O", "2i", 0.2106, 0.0108, 0.9867], ["O", "2i", 0.3207, 0.6364, 0.6936], ["O", "2i", 0.3198, 0.3575, 0.935], ["O", "2i", 0.3628, 0.0093, 0.6969], ["O", "2i", 0.4584, 0.6935, 0.4047]], "relaxed_in": "r²SCAN", "starting_structure": "a guess, made by putting other elements into another crystal's structure, with its cell estimated from like compounds, by learned potentials and a fit to DFT's volumes"}, "values": {"magnetic_order": "antiferromagnetic", "kind_of_order_is_decided_in_this_method": true, "net_moment_μB_per_formula_unit": 0.0, "site_moments_μB": {"Cm": [6.46, -6.46]}, "with_spin_orbit": {"sizes_of_spin_moments_μB": {"Cm": 6.28}}, "without_it_on_the_same_k_points": {"sizes_of_spin_moments_μB": {"Cm": 6.46}}, "list_of_orders": [{"order": "spins opposed in all of the Cm–Cm pairs at 4.09 Å, all at 5.09 Å, none at 5.26 Å and none at 5.64 Å", "energy_meV_per_magnetic_atom": -1.0}, {"order": "spins opposed in all of the Cm–Cm pairs at 4.09 Å, none at 5.09 Å, all at 5.26 Å and none at 5.64 Å", "energy_meV_per_magnetic_atom": -1.0}, {"order": "spins opposed in all of the Cm–Cm pairs at 4.09 Å, none at 5.09 Å, none at 5.26 Å and all at 5.64 Å", "energy_meV_per_magnetic_atom": -0.9}, {"order": "the ground state's order (spins opposed in all of the Cm–Cm pairs at 4.09 Å, all at 5.09 Å, all at 5.26 Å and all at 5.64 Å)", "energy_meV_per_magnetic_atom": -0.9}, {"order": "parallel spins", "energy_meV_per_magnetic_atom": 0}]}, "ground_state": {"method": "r²SCAN", "program": "dft", "energy_above_hull_meV_per_atom": 0}, "notes_on_the_results": {"notes": ["By their coarse meshes of k-points, the list's energies can be several meV off.", "Spins are opposed in all of the Cm–Cm pairs at 4.09 Å and in all at 5.09 Å. The spins form alternating (010) layers, 2.8 to 3.7 Å apart.", "This is the lowest state found from 16 collinear starts. The list's distances and energies, per Cm, are from rougher runs with fewer k-points, on the structure relaxed from parallel spins. With the full k-points, and relaxed only where that promised a gain, this state lies 0.9 meV per Cm below parallel spins. Relaxing this order promised next to no gain, so its structure is the one to which the parallel start relaxed. The list leaves out further states, from −0.8 up."]}}